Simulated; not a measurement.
{"material": "Pnma CaMnO₃(010) on P4/nmm SrTiN₂(001)", "family": "junctions of semiconductors and insulators", "design": {"substrate": "SrTiN2", "film": "CaMnO3", "fit": 1}, "method": "One abrupt interface between two stoichiometric slabs in vacuum, at 0 K, with the film strained to the substrate. Indices are on the axes of each space group's standard setting. Each crystal was relaxed beforehand in r²SCAN+rVV10 in VASP. The learned potential PET-MAD ranked its faces and endings, and with D3 chose the arrangement, and but for magnetic metals and some other magnets set the film's thinning and inner displacements and each slab's far face, which DFT holds as they are. r²SCAN+rVV10 in our DFT code (PAW, 480 eV, dipole correction) relaxed up to 6 Å on each side of the interface, and the same atoms of each slab alone, for up to three pairs of endings. The values are those of the pair with the highest work of separation less the cost of its two cuts, which is the potential's less what the bare slabs gain in DFT. Band edges are those of the unstrained bulk crystals in HSE06, plus any spin–orbit shift from r²SCAN in VASP, lined up by the atoms' potentials in each slab's middle, and followed to the interface along any field there.", "check_against_measurements": {"summary": "The valence offsets were compared with published measurements on 103 pairs, whatever face was measured, and the conduction offsets on 40, many of them derived from measured gaps. They were 0.91 and 0.93 eV off (root mean square). Half of the valence offsets were within 0.38 eV, but 19 missed by over 1 eV, and the worst by 3.9 eV. Sorted afterwards, those with a face that is said to be made neutral by a partly filled plane, or with a warning of a field, did no better than predicting no change, and those with a gap of over 6 eV were about 1.2 eV off. The work and the dipole are unchecked. About a fifth of the library was added after this comparison: most of its magnets, ordered alloys and semimetals, every crystal of over 24 atoms, and those with Pr, Nd or a noble gas.", "properties": {"valence offset": {"bar": "missed, with a mean error in a change of 0.92 eV, against a bar of 0.35 and 1.76 for predicting no change", "least_change_taken_as_resolved": "0.95 eV"}, "conduction offset": {"bar": "missed, with a mean error in a change of 0.70 eV, against a bar of 0.35 and 1.42 for predicting no change", "least_change_taken_as_resolved": "0.95 eV"}}}, "warnings": ["Real CaMnO₃ has another antiferromagnetic order than this one.", "HSE06 can miss a magnet's gap by over 1 eV. It makes those of iron(III)'s and chromium(III)'s oxides too wide, and those of manganese(II)'s compounds too narrow.", "Nothing tests how far the two crystals would react in time, or whether this interface could be grown. Other faces, endings or oxygen contents can give very different values."], "caution": "Some of these results are doubtful; see the notes after them.", "substrate": {"formula": "SrTiN2", "space_group": "P4/nmm", "lattice_lengths_A": [3.877, 3.877, 7.692], "face": "(001)", "cells_in_the_ending": 1, "outer_planes_before_relaxing": "SrN, Ti at 1.9 Å, N₂ at 2.6 Å", "on_the_relaxed_bare_face": "each element's outermost atom lies at a depth of 0.0 Å for Sr, 0.1 Å for N and 1.9 Å for Ti", "hse06_gap_eV": 1.92, "r2scan_rvv10_gap_without_spin_orbit_coupling_eV": 1.15, "spin_orbit_coupling_included": true, "bare_ionisation_energy_eV": 3.2, "bare_electron_affinity_eV": 1.29}, "film": {"formula": "CaMnO3", "space_group": "Pnma", "lattice_lengths_A": [5.281, 7.41, 5.243], "face": "(010)", "cells_in_the_ending": 1, "outer_planes_before_relaxing": "Mn₂O₂, O₂ at 0.5 Å, Ca₂O₂ at 2.1 Å", "on_the_relaxed_bare_face": "each element's outermost atom lies at a depth of 0.0 Å for O, 0.4 Å for Mn and 2.0 Å for Ca", "space_group_note": "The group is that without the spins. The cell was relaxed in a magnetic order of lower symmetry.", "note": "The lattice lengths are the unstrained crystal's, and the bare levels the strained film's.", "hse06_gap_eV": 1.91, "r2scan_rvv10_gap_without_spin_orbit_coupling_eV": 1.12, "spin_orbit_coupling_included": false, "bare_ionisation_energy_eV": 8.13, "bare_electron_affinity_eV": 6.22}, "fit": "1 cell of CaMnO₃(010) on 2 of SrTiN₂(001), with [100] along [110], in 30.1 Å² and 108 atoms; the film is strained by +4.6% and +3.8% in the plane and −2.7% along its normal", "values": {"valence_offset_eV": -1.28, "conduction_offset_eV": -1.29, "work_of_separation_J_per_m2": 3.67, "shortest_distance_across_A": 1.94, "interface_dipole_eV": 3.65, "alignment": "staggered (type II), with the lower conduction edge in CaMnO₃ and the higher valence edge in SrTiN₂"}, "standard_errors": {}, "definitions": {"valence_offset_eV": "The film's valence edge less the substrate's.", "conduction_offset_eV": "The film's conduction edge less the substrate's.", "work_of_separation_J_per_m2": "The energy to part the interface into two relaxed slabs, with the film still strained.", "shortest_distance_across_A": "The shortest distance between an atom of the substrate and one of the film.", "interface_dipole_eV": "How far joining raises the film's levels against the substrate's, from where a common vacuum level puts them."}, "search": ["the learned potential PET-MAD, with D3's dispersion, relaxed 32 placings of 2 pairs of endings, and has a work of separation of 3.14 J/m² for this one", "SrTiN₂ ends, before relaxing and in one cell of its face, in SrN, Ti at 1.9 Å, N₂ at 2.6 Å", "CaMnO₃ ends, before relaxing and in one cell of its face, in Mn₂O₂, O₂ at 0.5 Å, Ca₂O₂ at 2.1 Å", "the potential has no spin, and was given Ge in place of Mn"], "other_endings": ["in the same DFT with CaMnO₃ ending in Ca₂O₂, Mn₂O₂ at 1.7 Å, O₂ at 2.1 Å, which ranks 2.34 J/m² behind: valence offset −1.22 eV, conduction offset −1.23 eV, dipole +0.76 eV and work of separation 1.88 J/m², with a bare ionisation energy of 5.19 eV for CaMnO₃ and O–Sr nearest across (its joined cell's furthest atom, of Ca, moved 0.22 Å; less sure, for a field in a slab and states deep in a bare slab's gap)"], "bonding": "shortest distance across 1.94 Å (Mn–N, the film's atom first); contacts within 1.17 times their covalent radii and 0.7 Å of both atoms' shortest: Mn–N 6.7 per nm² at 1.94 Å, O–Sr 26.6 per nm² at 2.47–2.70 Å", "magnetism": ["bulk CaMnO₃ is antiferromagnetic, with 2.7 µB on Mn, which came lowest from 4 collinear starts in VASP's r²SCAN before it was relaxed, by 2 meV for each magnetic atom; longer and non-collinear orders weren't tried, and the real crystal's may differ", "in our DFT code's spheres, which differ from VASP's, its magnetic atoms nearest the interface have 2.5 µB on Mn, against 2.3 µB on Mn at the bare face; inside the slab they have 2.4 µB on Mn", "CaMnO₃'s cells are counted as magnetic ones, and its slab's moments needn't cancel", "with spins started as in the bulk, the joined cell has 0.0 µB, and its parts −0.1"], "moments_of_the_structures_atoms_bohr_magnetons": [0.0, -0.0, 0.0, -0.0, -0.0, 0.0, -0.0, 0.0, -0.0, -0.0, 0.0, -0.0, -0.0, 0.0, -0.0, 0.0, 0.0, -0.0, 0.0, -0.0, -0.0, 0.01, -0.02, 0.0, 0.0, -0.0, 0.0, -0.0, -0.0, 0.0, -0.0, 0.0, -0.0, -0.0, 0.0, -0.0, -0.0, 0.0, -0.0, 0.0, 0.0, -0.0, 0.0, -0.0, -0.0, 0.01, -0.02, 0.0, -0.0, -0.0, -0.06, -0.07, -0.01, -0.01, -2.42, -2.42, 0.01, 0.01, 0.0, 0.0, -0.0, -0.01, 0.0, 0.0, 2.45, 2.45, 0.0, 0.0, -0.0, -0.0, 0.0, 0.0, -0.0, -0.0, -2.45, -2.45, -0.0, -0.0, 0.0, 0.0, 0.0, 0.0, 0.0, 0.0, 2.45, 2.45, 0.0, 0.0, 0.0, 0.0, 0.0, -0.0, -0.01, -0.01, -2.43, -2.43, 0.0, 0.0, -0.0, -0.0, -0.01, -0.01, 0.03, 0.03, 2.47, 2.47, 0.05, 0.05], "structure": {"cell_A": [[3.877, 3.877, 0.0], [-3.877, 3.877, 0.0], [0.0, 0.0, 56.0]], "symbols": "Sr N Ti N N Ti N Sr Sr N Ti N N Ti N Sr Sr N Ti N N Ti N Sr Sr N Ti N N Ti N Sr Sr N Ti N N Ti N Sr Sr N Ti N N Ti N Sr Ca Ca O O O O Mn Mn O O Ca Ca O O O O Mn Mn O O Ca Ca O O O O Mn Mn O O Ca Ca O O O O Mn Mn O O Ca Ca O O O O Mn Mn O O Ca Ca O O O O Mn Mn O O", "substrate_atoms": 48, "positions_from_the_learned_potential_A": [[0.01, 1.94, 6.84], [-1.93, 3.88, 7.0], [-1.94, 3.88, 8.82], [3.87, 3.88, 9.48], [1.93, 1.94, 9.48], [-0.0, 1.94, 10.13], [0.0, 1.94, 11.96], [-1.94, 3.88, 12.07], [0.0, 1.94, 14.56], [-1.94, 3.88, 14.67], [-1.94, 3.88, 16.49], [0.0, 0.0, 17.16], [1.94, 1.94, 17.16], [0.0, 1.94, 17.83], [0.0, 1.94, 19.65], [-1.94, 3.88, 19.76], [0.0, 1.94, 22.25], [-1.94, 3.88, 22.36], [-1.94, 3.88, 24.19], [-0.0, 0.0, 24.81], [1.94, 1.94, 24.81], [0.01, 1.93, 25.51], [0.06, 1.88, 27.3], [-1.93, 3.88, 27.55], [0.01, 5.82, 6.84], [1.94, 3.88, 7.0], [1.94, 3.88, 8.82], [-0.0, 3.88, 9.48], [1.93, 5.82, 9.48], [-0.0, 5.82, 10.13], [-0.0, 5.82, 11.96], [1.94, 3.88, 12.07], [-0.0, 5.82, 14.56], [1.94, 3.88, 14.67], [1.94, 3.88, 16.49], [0.0, 3.88, 17.16], [-1.94, 1.94, 17.16], [-0.0, 5.82, 17.83], [-0.0, 5.82, 19.65], [1.94, 3.88, 19.76], [-0.0, 5.82, 22.25], [1.94, 3.88, 22.36], [1.94, 3.88, 24.19], [-0.0, 3.88, 24.87], [-1.94, 1.94, 24.87], [-0.01, 5.83, 25.51], [-0.06, 5.88, 27.3], [1.94, 3.88, 27.55], [-2.18, 3.82, 48.94], [1.87, 3.65, 48.93], [-0.16, 6.13, 49.16], [0.29, 1.79, 49.15], [-0.25, 3.9, 47.6], [1.94, 5.58, 47.59], [-0.0, 5.81, 47.37], [-0.02, 1.95, 47.37], [-3.63, 3.89, 47.06], [1.94, 2.2, 47.06], [-1.81, 4.05, 45.51], [2.1, 4.02, 45.5], [0.22, 5.48, 45.53], [-0.35, 2.18, 45.53], [1.93, 2.22, 43.99], [-3.61, 3.89, 44.0], [0.01, 1.96, 43.72], [0.01, 5.83, 43.72], [1.95, 5.57, 43.45], [-0.26, 3.9, 43.45], [-2.05, 3.71, 41.92], [1.78, 3.75, 41.92], [-0.21, 6.18, 41.92], [0.36, 1.72, 41.92], [-0.26, 3.9, 40.39], [1.95, 5.56, 40.39], [0.01, 5.83, 40.11], [0.01, 1.96, 40.12], [-3.61, 3.89, 39.84], [1.93, 2.22, 39.84], [-1.81, 4.08, 38.31], [2.11, 4.03, 38.31], [0.22, 5.49, 38.31], [-0.34, 2.2, 38.31], [1.93, 2.22, 36.78], [-3.61, 3.89, 36.79], [0.01, 1.96, 36.51], [0.01, 5.83, 36.51], [1.95, 5.57, 36.24], [-0.26, 3.9, 36.24], [-2.05, 3.71, 34.71], [1.78, 3.75, 34.71], [-0.21, 6.18, 34.71], [0.36, 1.72, 34.71], [-0.22, 3.89, 33.14], [1.95, 5.59, 33.13], [-0.02, 5.82, 32.9], [0.0, 1.91, 32.9], [-3.66, 3.87, 32.63], [1.94, 2.16, 32.64], [-1.84, 3.95, 31.1], [2.01, 3.97, 31.1], [0.18, 5.54, 31.09], [-0.26, 2.13, 31.09], [1.94, 1.96, 29.44], [-3.85, 3.88, 29.45], [0.01, 1.96, 29.26], [0.03, 5.82, 29.26], [1.94, 5.8, 29.18], [-0.02, 3.88, 29.17]], "relaxed_positions_A": [[0.01, 1.94, 6.84], [-1.93, 3.88, 7.0], [-1.94, 3.88, 8.82], [3.87, 3.88, 9.48], [1.93, 1.94, 9.48], [-0.0, 1.94, 10.13], [0.0, 1.94, 11.96], [-1.94, 3.88, 12.07], [0.0, 1.94, 14.56], [-1.94, 3.88, 14.67], [-1.94, 3.88, 16.49], [0.0, 0.0, 17.16], [1.94, 1.94, 17.16], [0.0, 1.94, 17.83], [0.0, 1.94, 19.65], [-1.94, 3.88, 19.76], [0.0, 1.94, 22.25], [-1.94, 3.88, 22.36], [-1.94, 3.88, 24.18], [0.0, 0.0, 24.8], [1.94, 1.94, 24.8], [0.01, 1.93, 25.51], [0.06, 1.89, 27.31], [-1.94, 3.88, 27.59], [0.01, 5.82, 6.84], [1.94, 3.88, 7.0], [1.94, 3.88, 8.82], [-0.0, 3.88, 9.48], [1.93, 5.82, 9.48], [-0.0, 5.82, 10.13], [0.0, 5.82, 11.96], [1.94, 3.88, 12.07], [0.0, 5.82, 14.56], [1.94, 3.88, 14.67], [1.94, 3.88, 16.49], [0.0, 3.88, 17.16], [-1.94, 1.94, 17.16], [0.0, 5.82, 17.83], [0.0, 5.82, 19.65], [1.94, 3.88, 19.76], [0.0, 5.82, 22.25], [1.94, 3.88, 22.36], [1.94, 3.88, 24.18], [0.0, 3.88, 24.85], [-1.94, 1.94, 24.85], [-0.0, 5.82, 25.51], [-0.05, 5.87, 27.31], [1.94, 3.87, 27.59], [-2.2, 3.8, 48.95], [1.85, 3.64, 48.94], [-0.17, 6.11, 49.17], [0.28, 1.78, 49.16], [-0.27, 3.89, 47.61], [1.93, 5.56, 47.6], [-0.02, 5.8, 47.38], [-0.04, 1.94, 47.38], [-3.65, 3.88, 47.07], [1.92, 2.18, 47.07], [-1.83, 4.04, 45.52], [2.08, 4.01, 45.51], [0.21, 5.46, 45.54], [-0.37, 2.17, 45.54], [1.92, 2.21, 44.0], [-3.63, 3.88, 44.01], [-0.01, 1.94, 43.73], [-0.01, 5.82, 43.73], [1.94, 5.55, 43.46], [-0.27, 3.88, 43.46], [-2.07, 3.7, 41.93], [1.76, 3.74, 41.93], [-0.23, 6.16, 41.93], [0.34, 1.7, 41.93], [-0.27, 3.88, 40.4], [1.94, 5.55, 40.39], [-0.01, 5.82, 40.12], [-0.01, 1.94, 40.12], [-3.63, 3.88, 39.85], [1.92, 2.21, 39.85], [-1.83, 4.06, 38.32], [2.09, 4.02, 38.32], [0.21, 5.47, 38.32], [-0.36, 2.18, 38.32], [1.92, 2.21, 36.79], [-3.63, 3.88, 36.8], [-0.01, 1.94, 36.52], [-0.01, 5.82, 36.52], [1.94, 5.55, 36.25], [-0.27, 3.88, 36.24], [-2.07, 3.7, 34.72], [1.76, 3.74, 34.72], [-0.23, 6.16, 34.72], [0.34, 1.7, 34.72], [-0.26, 3.89, 33.17], [1.95, 5.55, 33.16], [-0.03, 5.81, 32.91], [-0.01, 1.9, 32.91], [-3.63, 3.87, 32.63], [1.94, 2.19, 32.63], [-1.82, 3.97, 31.12], [2.03, 3.99, 31.12], [0.18, 5.54, 31.11], [-0.27, 2.12, 31.11], [1.93, 1.97, 29.43], [-3.84, 3.87, 29.44], [0.01, 1.97, 29.25], [0.03, 5.82, 29.25], [1.93, 5.78, 29.17], [-0.03, 3.87, 29.16]], "largest_force_eV_per_A": 0.062}, "notes_on_the_results": {"warnings": ["Alone, the slab of CaMnO₃ carries a field, by which its bare levels were moved 0.29 eV.", "In the slab of CaMnO₃, the elements' potentials have shifted from the bulk's by amounts that differ by 0.32 eV, and their mean places its edges.", "Alone, the slab of CaMnO₃ has states deep in its gap, as a face that isn't fully reconstructed does. Its bare levels, the dipole and the work may therefore be far from a real surface's, and so may the line-up where the crystals hardly bond."]}, "run_times": ["structure search with the learned potential PET-MAD and D3 (108 atoms): 226 s on 16 vCPUs (AMD EPYC).", "r²SCAN+rVV10 potentials and edges of a bulk crystal in our DFT code, 2 runs (8 to 20 atoms): 11 to 14 s each on 16 vCPUs (AMD EPYC).", "HSE06 band edges of a bulk crystal in our DFT code, 2 runs (8 to 20 atoms): 4 to 27 s each on 16 vCPUs (AMD EPYC).", "r²SCAN+rVV10 relaxation of a slab in our DFT code, 5 runs (48 to 108 atoms): 50 to 3,264 s each on 16 vCPUs (AMD EPYC, Intel Xeon).", "r²SCAN+rVV10 single point of a slab in our DFT code, 5 runs (48 to 108 atoms): 32 to 381 s each on 16 vCPUs (Intel Xeon)."]}